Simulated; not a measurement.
{"formula": "CsCmTe2", "space_group": "R-3m", "property": "effective masses", "method": {"name": "r²SCAN+rVV10 without spin–orbit coupling or phonons, as the bare bands' conductivity masses, averaged over each edge's carriers at 300 K", "program": "The DFT code and BoltzTraP2 26.3.1", "known_error": "We have no test on magnets or on f bands, whose masses depend strongly on the functional."}, "notes": ["A carrier's mass is the harmonic mean over directions.", "The distance to the next band is the least at one k-point, among the states within 0.1 eV of the edge.", "The masses are averaged over magnetic domains.", "The moments are held in their order, which a real crystal may have lost at 300 K. Another order, even of nearly the same energy, can halve or double a heavy mass.", "In reality an actinide's 5f bands are much changed by spin–orbit coupling and by correlation, which are left out, so the figures for any edge that is made of them are only a rough guide.", "The remaining notes are on the crystal's structure and ground state.", "Nearly all the compounds of Cm from which the hull is built are copies of like elements' compounds, so a missing competing phase is likelier than usual.", "The gap in r²SCAN+rVV10 is typically 20 to 30% too narrow, by our tests.", "With spin–orbit coupling a gap in r²SCAN+rVV10 is usually too narrow, so it needn't be nearer the real one than the gap without.", "r²SCAN+rVV10 can choose the wrong magnetic order, or give one to a crystal that really has none."], "structure": {"cell": {"a": 4.579, "c": 26.592}, "sites": [["Cs", "3a", 0, 0, 0], ["Cm", "3b", 0, 0, 0.5], ["Te", "6c", 0, 0, 0.2314]], "relaxed_in": "r²SCAN+rVV10", "starting_structure": "a guess, made by putting other elements into another crystal's structure, with its cell estimated from like compounds, by learned potentials and a fit to DFT's volumes"}, "values": {"electron_mass_mₑ": 0.53, "electron_masses_by_direction_mₑ": {"in the ab plane": 0.47, "along c": 0.74}, "electron_density_of_states_mass_mₑ": 0.88, "effective_density_of_conduction_states_at_300_K_per_cm3": 2.1e+19, "distance_to_the_next_conduction_band_of_its_spin_eV": 0.24, "hole_mass_mₑ": 0.66, "hole_masses_by_direction_mₑ": {"in the ab plane": 0.47, "along c": 3.5}, "hole_density_of_states_mass_mₑ": 1.0, "effective_density_of_valence_states_at_300_K_per_cm3": 2.6e+19, "distance_to_the_next_valence_band_of_its_spin_eV": 0.0}, "ground_state": {"method": "r²SCAN+rVV10", "program": "dft", "energy_above_hull_meV_per_atom": 0, "magnetic_order": "antiferromagnetic"}, "notes_on_the_results": {"notes": ["The magnetic cell is twice as large as the crystal's primitive cell. That folds the bands, so the next band can be the same one, brought from another wavevector."]}, "run_times": {"this_property": ["r²SCAN+rVV10 single point with band energies, 6 runs (8 atoms, 128 k-points, spin-polarised): from 30 s (bands at 48 k-points) to 80 s (bands at 320 k-points) on 16 vCPUs (AMD EPYC), summing to 5.4 min.", "BoltzTraP2, band interpolation and Boltzmann transport (8 atoms, 10 bands, 625 irreducible k-points): 31 s on 4 vCPUs (Intel Xeon).", "Together these used 88 vCPU-minutes."]}}